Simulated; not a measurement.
{"capacitor": "A film of polar (Pca2₁) HfO₂ (001), 8 cation planes thick, at the polar bulk's lattice, between Ir(110) electrodes, polarised upwards, with one O moved from the film's outermost layer into the electrode at the bottom face", "model": "It's a periodic stack at 0 K, which starts as one domain with abrupt, coherent interfaces, though the search may move their outermost anions. One slab of the electrode joins the film's top to the next image's bottom, which shorts the capacitor. The cell's area is 78.5 Å², each plane has 6 of the film's cations, and the electrodes are strained onto it. Unless a change is named, the film starts stoichiometric, with each face ending in half of a plane of O, one for each outermost cation. Polarisation is counted from the cubic fluorite's, with every O kept between its two planes of cations.", "method": "Plane-wave PAW DFT in VASP 6.6.1 at 520 eV, with 2 irreducible k-points, Gaussian smearing of 0.15 eV and no spin. For each face the learned potential PET-MAD proposed structures, from a basin-hopping search of the registry and the outermost atoms' places, at one orientation of the electrode. Where it found several low ones, they were ranked by three DFT steps each, in a film of 6 cation planes whose middle was held as in the bulk. The whole stack's atoms and its third cell vector were then relaxed in r²SCAN+rVV10, with PET-MAD proposing the steps. Every other method is a single point on that structure. In that relaxed stack PET-MAD tried 18 anions to take and 24 places for the atom. After three DFT steps its best starts had 0.00 eV, 0.10 eV, 0.00 eV and 0.03 eV over the one that was relaxed in r²SCAN+rVV10, as a neutral cell. The defect repeats every 79 Å² (1.3×10¹⁴ cm⁻²), with its nearest image 5.2 Å away. A defect can trade electrons with the electrodes, and a charged one is then a sheet of charge, which can cost more than a dilute one would. No atom enters or leaves the cell. Where atoms took each other's sites, the defect is given where it ended. The emptied site is carried with the cation planes beside it. The bands' shifts are those of the electrostatic potential at the cations. A barrier is the distance from the Fermi level to the film's band edge, extrapolated to its outermost cations along the straight line of the electrostatic potential at its middle's atoms, whose slope is the field. In a polar (001) fluorite that line is fitted with a tail from each face, which falls to 31% a plane, so its field is the one that the middle would have without the faces' distortions. r²SCAN+rVV10's edges are those of a crystal that repeats the film's middle, on a Γ-centred mesh and without spin–orbit coupling. A layer's offset is null where it lacks a fifth or more of the bulk's anions. The outermost layer has the O on both sides of the outermost cations.", "known_errors": "Against measurements of which electrode takes more oxygen from Hf₀.₅Zr₀.₅O₂, three of four pairs are in the right order, which just misses our mark. TiN rightly comes before RuO₂, Mo and Pt, but W wrongly comes after Pt, by 0.3 eV (9%). Faces of nearly the same energy can have very different barriers, and the search can miss a lower one. Between HfO₂, Hf₀.₅Zr₀.₅O₂ and ZrO₂ on one electrode, beyond the usual shift between those films, 30% of the barriers differed by over 0.25 eV (14% of their mean), and the worst by 2.5 eV, which can reverse the change on switching. So such a difference may come from the face that was found, and not from the film or electrode.", "numerical_checks": "The relaxation took 5 DFT points, and left a largest force of 0.019 eV/Å. A single point with spin, repeated with a tighter tolerance as it hadn't settled, ended with no moment over 0.05 µB.", "the_film's_bulk": {"lattice": "stress-free", "atoms_in_its_cell": 12, "that_cell's_r²SCAN+rVV10_edges_A": [5.221, 5.012, 5.035], "angles_deg": [90.0, 90.0, 90.0], "gaps_eV": {"r²SCAN+rVV10": 4.95, "PBEsol": 4.36, "LDA": 4.28, "RPBE": 4.54, "TASK": 5.82, "HSE06": 6.12}, "the_polar_phase's_r²SCAN+rVV10_polarisation_across_the_film_uC_per_cm2": 54.8, "its_PBEsol_optical_permittivity": 5.0}, "the_electrodes": {"crystal": "fcc Ir", "face": "Ir(110)", "r²SCAN+rVV10_bulk_a_b_c_A": [3.847, 3.847, 3.847], "principal_strains_to_fit_the_film_percent": [-2.3, -4.0], "atomic_planes": 7, "atoms_in_its_first_plane": {"Ir": 8}}, "energy_to_make_it_eV": {"r²SCAN+rVV10": 4.76, "PBEsol": 4.64, "LDA": 4.6, "RPBE": 4.53, "the_methods_agree_in_sign": "yes", "PBEsol_on_a_finer_k-mesh": 4.66}, "without_the_defect": {"outcome": "It stays polar, with 106% of the bulk's polarisation across its middle.", "r²SCAN+rVV10_barriers_at_the_bottom_and_top_eV": {"for_electrons": [2.49, 2.9], "for_holes": [2.5, 2.08]}, "r²SCAN+rVV10_upward_field_MV_per_cm": 2.4}, "r²SCAN+rVV10_surroundings": {"the_emptied_site": {"height_above_the_bottom_cation_plane_A": -1.43, "its_nearest_atoms_before_A": "Hf 2.14; Ir 2.16; Ir 2.18; Hf 2.22; O 2.60; O 2.61; O 2.62; O 2.99", "and_after_A": "Ir 1.70; Ir 2.16; Hf 2.20; Hf 2.32; O 2.49; O 2.50; O 2.76"}, "the_moved_or_added_atom": {"height_above_the_bottom_cation_plane_A": -5.31, "its_nearest_atoms_A": "Ir 2.00; Ir 2.01; Ir 2.03; Ir 2.07; Ir 2.71; Ir 2.72; Ir 2.85; Ir 2.86", "Bader_charge_e": -0.86, "depth_past_the_electrode's_first_plane_of_metal_A": 2.46}, "electrons_that_the_electrode's_own_atoms_gain_at_the_bottom_and_top_by_Bader": [0.07, -0.05], "cation_planes_from_the_bottom": {"height_A": [0.0, 2.49, 5.01, 7.53, 10.04, 12.54, 15.04, 17.48], "cations'_offset_above_their_layer's_anions_A": [null, 0.3, 0.31, 0.31, 0.31, 0.32, 0.33, null], "that_offset_in_the_bulk_A": [0.29, 0.29, 0.29, 0.29, 0.29, 0.29, 0.29, 0.29], "states_at_the_Fermi_level_per_eV_and_cation": [0.057, 0.0039, 0.00023, 1.6e-05, 3.4e-05, 0.00042, 0.0054, 0.1], "cations'_mean_Bader_charge_e": [2.55, 2.65, 2.65, 2.65, 2.66, 2.66, 2.65, 2.44], "that_offset_without_the_defect_A": [null, 0.3, 0.3, 0.3, 0.31, 0.31, 0.33, null], "the_defect's_shift_of_the_bands_against_the_Fermi_level_eV": [-0.01, -0.07, -0.06, -0.06, -0.05, -0.03, -0.01, 0.01]}}, "r²SCAN+rVV10_structure": {"formula": "O96Hf48Ir56", "cell_A": [[5.221, 0.0, 0.0], [0.0, 15.035, 0.0], [0.814, 3.858, 31.034]], "only_these_atoms_are_printed": "those within 4.5 Å of the defect", "the_emptied_site_x_y_z_A": [1.06, 13.71, -1.43], "atoms_x_y_z_A": "Ir 1.03 7.98 -8.63; Ir 3.64 11.80 -8.59; Ir 3.64 7.96 -8.58; Ir 1.04 11.80 -8.55; Ir 4.95 9.94 -7.27; Ir 2.34 9.89 -7.18; Ir 4.96 6.11 -7.15; Ir 3.61 7.99 -5.76; Ir 1.10 8.00 -5.75; Ir 1.05 11.74 -5.68; Ir 3.63 11.74 -5.68; O 4.95 9.40 -5.31; Ir 4.94 13.68 -4.36; Ir 2.36 6.17 -4.34; Ir 2.33 13.64 -4.32; Ir 4.97 6.20 -4.28; Ir 2.35 10.41 -3.66; Ir 4.97 10.43 -3.52; Ir 3.66 8.15 -3.10; Ir 1.07 8.16 -3.10; Ir 3.59 0.44 -2.85; Ir 0.99 0.34 -2.80; Ir 1.05 12.37 -2.49; Ir 3.65 12.24 -2.44; O 3.54 14.01 -1.31; O 1.09 8.62 -1.16; O 3.71 8.55 -1.15; Hf 5.01 14.93 -0.12; Hf 5.03 9.77 -0.05; Hf 2.45 12.50 -0.02; Hf 2.41 2.62 0.02; O 3.34 0.89 0.62; O 0.68 1.56 0.64; O 0.73 11.50 0.64; O 3.33 10.85 0.69; O 1.35 13.97 1.03; O 3.99 13.51 1.15; Hf 2.76 14.89 2.41; Hf 0.14 12.53 2.42"}, "run_times": ["r²SCAN+rVV10 relaxation of the film's bulk crystal in VASP (12 atoms): 678 s on 32 vCPUs (AMD EPYC).", "r²SCAN+rVV10, PBEsol, LDA, RPBE, TASK band edges of the film's bulk crystal in VASP (12 atoms): 100 s on 32 vCPUs (AMD EPYC).", "HSE06 band edges of the film's bulk crystal in VASP (12 atoms): 1,671 s on 32 vCPUs (AMD EPYC).", "r²SCAN+rVV10 Berry phases and PBEsol optical permittivity of the film's bulk crystal in VASP (12 atoms): 1,045 s on 32 vCPUs (AMD EPYC).", "r²SCAN+rVV10 relaxation of an electrode's bulk crystal in VASP (4 atoms): 359 s on 16 vCPUs (AMD EPYC).", "search for an interface's structure with the learned potential PET-MAD, 2 runs (128 atoms): 597 to 889 s each on 32 vCPUs (AMD EPYC, Intel Xeon).", "first relaxation of a capacitor with the learned potential PET-MAD, 8 runs (164 to 200 atoms): 12 to 20 s each on 8 vCPUs (AMD EPYC, Intel Xeon).", "r²SCAN+rVV10 relaxation of a capacitor in VASP, with steps from PET-MAD, 13 runs (164 to 200 atoms): 1,749 to 6,646 s each on 32 vCPUs (AMD EPYC, Intel Xeon).", "search for a defect's site with the learned potential PET-MAD (200 atoms): 465 s on 32 vCPUs (AMD EPYC).", "r²SCAN+rVV10 single point of a capacitor in VASP, with Bader charges by critic2, 2 runs (200 atoms): 1,531 to 1,694 s each on 32 vCPUs (AMD EPYC, Intel Xeon).", "PBEsol, LDA, RPBE single points of a capacitor in VASP, 2 runs (200 atoms): 2,253 to 2,947 s each on 32 vCPUs (AMD EPYC, Intel Xeon).", "PBEsol single point of a capacitor in VASP, 2 runs (200 atoms): 1,770 to 2,257 s each on 32 vCPUs (AMD EPYC, Intel Xeon).", "r²SCAN+rVV10 single point of a capacitor with spin in VASP, 2 runs (200 atoms): 2,846 to 5,112 s each on 32 vCPUs (AMD EPYC).", "tighter r²SCAN+rVV10 single point of a capacitor with spin in VASP (200 atoms): 4,363 s on 32 vCPUs (AMD EPYC).", "TASK single point of a capacitor in VASP (200 atoms): 2,231 s on 32 vCPUs (AMD EPYC).", "r²SCAN+rVV10 band edges and Berry phase of a crystal that repeats the film's middle in VASP (12 atoms): 106 s on 32 vCPUs (AMD EPYC)."]}